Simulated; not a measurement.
{"formula": "LiOsO2F2", "space_group": "P2_1/c", "property": "magnetic ground state among collinear orders", "method": {"name": "r²SCAN", "program": "dft", "known_error": "On insulators without a U in our tests, it told rightly whether a magnet has a net moment or is an antiferromagnet in 124 of 135, missed measured ordered moments by 0.4 μB on average, and gave an order to 9 of 22 that really have none. Its competing phases and elements may have used any of our builds. Put on one zero, their energies agreed within 0.13 meV per atom in nine of ten, but about one magnetic run in fifty ended in another state."}, "notes": ["The moments are spins alone, and a site's is that within a sphere whose radius is about 0.4 of its atom's shortest bond. That holds only a third to three quarters of a 4d or 5d ion's spin.", "A label such as F2 counts that element's sites, in the structure's order.", "The values with spin–orbit coupling rest on a further run, with no atom moved and the spins started along c. All the others leave it out.", "With spin–orbit coupling a gap in r²SCAN is usually too narrow, so it needn't be nearer the real one than the gap without.", "The magnetic orders were compared without spin–orbit coupling, which is strong on Os, and can change which is lowest."], "caution": "Some of these results are doubtful; see the notes after them.", "values": {"magnetic_order": "antiferromagnetic", "kind_of_order_is_decided_in_this_method": true, "net_moment_μB_per_formula_unit": 0.0, "site_moments_μB": {"Os": [0.92, -0.92], "F2": [0.03, -0.03]}, "with_spin_orbit": {"sizes_of_spin_moments_μB": {"Os": 0.87}}, "without_it_on_the_same_k_points": {"sizes_of_spin_moments_μB": {"Os": 0.92}}, "list_of_orders": [{"order": "the ground state's order (spins opposed in all of the Os–Os pairs at 3.47 Å, all at 3.53 Å, all at 5.76 Å and none at 5.80 Å)", "energy_meV_per_magnetic_atom": -185}, {"order": "spins opposed in all of the Os–Os pairs at 3.47 Å, all at 3.53 Å, none at 5.76 Å and all at 5.80 Å", "energy_meV_per_magnetic_atom": -185}, {"order": "spins opposed in half of the Os–Os pairs at 3.47 Å, half at 3.53 Å, none at 5.76 Å and half at 5.80 Å (0.4 to 0.7 μB on Os)", "energy_meV_per_magnetic_atom": -35}, {"order": "spins opposed in all of the Os–Os pairs at 3.47 Å, none at 3.53 Å, all at 5.76 Å and all at 5.80 Å (0.7 μB on Os)", "energy_meV_per_magnetic_atom": -32}, {"order": "parallel spins (0.3 μB on Os)", "energy_meV_per_magnetic_atom": 0}]}, "structure": {"cell": {"a": 7.455, "b": 4.978, "c": 7.079, "beta": 101.98}, "sites": [["Li", "4e", 0.1448, 0.2321, 0.3478], ["Os", "4e", 0.3346, 0.7401, 0.1975], ["O", "4e", 0.3134, 0.6092, 0.939], ["O", "4e", 0.448, 0.0737, 0.8072], ["F", "4e", 0.0925, 0.5642, 0.1934], ["F", "4e", 0.1931, 0.0646, 0.0905]], "relaxed_in": "r²SCAN", "starting_structure": "a guess, made by putting other elements into another crystal's structure, and relaxing or resizing it with learned potentials"}, "ground_state": {"method": "r²SCAN", "program": "dft", "energy_above_hull_meV_per_atom": 9}, "notes_on_the_results": {"notes": ["By their coarse meshes of k-points, the list's energies can be several meV off.", "The crystal lies 9 meV per atom above another structure of this formula, one from our own calculations in space group I4_1md.", "Spins are opposed in all of the Os–Os pairs at 3.47 Å and in all at 3.54 Å. The spins form (102) layers 1.3 to 1.6 Å apart, two up and two down.", "This is the lowest state found from 17 collinear starts. The list's distances and energies, per Os, are from rougher runs with fewer k-points, on the structure relaxed from parallel spins. With the two compared states relaxed and with the full k-points, this state lies 203 meV per Os below parallel spins. The list leaves out further states, from −32 up. In the list, the states at −35 and 0 are metals.", "The ground state's band edges weren't searched for again with spin–orbit coupling, so its gap with that may be too wide.", "Without a U, the gap in r²SCAN of a compound with moments on an open d shell can be several times too narrow."]}}